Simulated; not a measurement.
{"formula": "Cs2NaAu3F12", "space_group": "R-3", "property": "orbital make-up of the electronic states", "method": {"name": "r²SCAN, with Löwdin's projections of the states", "program": "our DFT code", "known_error": "In our tests on 61 crystals, our DFT code and VASP agreed within 0.05 eV on a centre and 1 point on a share nine times in ten, but another choice of orbitals often changes a share by 10 to 60% of itself, and typically moves a centre by 0.1 eV, or by 0.3 for an early metal's d and 0.7 for a metal's p."}, "notes": ["Our DFT code projects the states on free atoms' orbitals, made orthogonal by Löwdin's method, and our own script averages over energy, so counts and shares are approximate.", "A shell's centre is the mean energy of the middle 80% of its filled states, over all its element's atoms, and its marks are the means around their 10% and 90% points. Its count includes its share of the bonds, so a formally empty shell has one too.", "What a shell has below the lowest energy that is counted, as in the 2s bands of N, O and F, is left out, so its count can be short.", "Energies are from the valence-band top, and states are counted down to −12 eV, or −17 for Cs 5p. A shell may have gaps between its marks, so its centre is a mean and needn't be a level. Weight in a distant band can pull a mark far out, and the centre too.", "The shares of the highest filled and the lowest empty state are means over any states that are degenerate with them. Those within 0.3 eV can differ, since a flatter band nearby can outweigh that state.", "The rest of the states lies in shells that aren't named, such as most elements' outer s, or in no orbital, as between the atoms. Most metals' empty p shells aren't projected on, so their neighbours' counts and shares take in part of that weight.", "The empty d shell of Cs isn't projected on, so the other atoms' shares take in part of that weight.", "These states are calculated without spin–orbit coupling, which would split Au 5d and Cs 5p.", "The remaining notes are on the crystal's structure and ground state.", "In our tests on compounds of Rh, Ir, Pd, Pt or Au with oxygen or a halogen, the gap in r²SCAN was typically 30 to 50% narrower than HSE06's, which may itself be too wide.", "With spin–orbit coupling a gap in r²SCAN is usually too narrow, so it needn't be nearer the real one than the gap without."], "structure": {"cell": {"a": 8.002, "c": 17.525}, "sites": [["Cs", "6c", 0, 0, 0.3705], ["Na", "3a", 0, 0, 0], ["Au", "9d", 0.5, 0, 0.5], ["F", "18f", -0.0041, 0.2234, 0.9201], ["F", "18f", 0.0527, 0.7887, 0.2343]], "relaxed_in": "r²SCAN", "starting_structure": "a guess, made by putting other elements into another crystal's structure, and relaxing or resizing it with learned potentials"}, "values": {"filled_shells": {"Cs 5p": {"electrons_per_atom": 6.0, "centre_eV": -4.89, "lower_mark_eV": -5.5, "upper_mark_eV": -3.7}, "Au 5d": {"electrons_per_atom": 8.6, "centre_eV": -2.62, "lower_mark_eV": -5.6, "upper_mark_eV": -0.2}, "F 2p": {"electrons_per_atom": 5.6, "centre_eV": -2.61, "lower_mark_eV": -5.3, "upper_mark_eV": -0.5}}, "shares_within_0.3_eV_of_the_valence_band_top_percent": {"F 2p": 54, "Au 5d": 44, "the rest": 2}, "shares_within_0.3_eV_of_the_conduction_band_bottom_percent": {"Au 5d": 50, "F 2p": 46, "the rest": 4}, "shares_of_the_highest_filled_state_percent": {"F 2p": 53, "Au 5d": 44, "the rest": 3}, "shares_of_the_lowest_empty_state_percent": {"Au 5d": 50, "F 2p": 45, "the rest": 5}}, "ground_state": {"method": "r²SCAN", "program": "our DFT code", "energy_above_hull_meV_per_atom": 0, "magnetic_order": "none"}, "notes_on_the_results": {"notes": ["The highest energy at which Cs 5p holds most of the states is −4.49 eV, and the next band begins 0.30 eV above that."]}, "run_times": {"this_property": ["Our DFT code, r²SCAN single point with density of states (18 atoms, 4×4×4 k-mesh, 9×9×9 k-mesh for the density of states): 37 s on 16 vCPUs (Intel Xeon)."]}}